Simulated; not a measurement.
{"material": "amorphous Si₇₈Sr₂₂ oxynitride with 18% N", "family": "silicate, aluminate and oxynitride glasses", "design": {"Al": 0, "Mg": 0, "Sr": 22, "La": 0, "Y": 0, "Sc": 0, "Ta": 0, "Ti": 0, "nitrogen": 18}, "nominal_atomic_percent": {"Si": 29.62, "Sr": 8.36, "O": 50.86, "N": 11.16}, "method": "One small cell of this glass, which a learned potential quenched from the melt. r²SCAN in the DFT code relaxed the atoms without spin, in a cell whose volume the potential had set, and HSE06 was run on the result. A gap lies between a cell's highest filled and lowest empty levels at Γ, so tail and defect states count. The formation energy is from the elements' crystals and O₂ and N₂ molecules, with no correction. The quench is many orders of magnitude faster than any real melt's, and the glass has no hydrogen or pores, so a deposited film may be denser or lighter. This composition may crystallise, unmix or lose nitrogen when it is really melted.", "check_against_measurements": "None of these values has been checked against measurements.", "atoms_in_the_cell": {"N": 10, "O": 42, "Si": 25, "Sr": 7}, "shows_crystalline_order": false, "formation_energy_ev_per_atom": -2.61, "r2scan_gap_ev": 3.727, "hse06_gap_ev": 4.665, "relaxation": {"converged": true, "steps": 11, "energy_change_ev": -0.179, "largest_force_left_ev_per_angstrom": 0.022}, "structure_from_the_learned_potential": {"cubic_cell_side_angstrom": 10.631, "positions_angstrom": {"N": [[4.208, 3.182, 0.446], [3.377, 7.578, 5.745], [1.347, 6.099, 5.856], [3.867, 4.789, 5.023], [6.901, 0.258, 4.642], [5.588, 1.52, 2.491], [2.748, 9.264, 9.953], [8.232, 2.394, 3.218], [10.077, 0.018, 7.712], [0.559, 8.581, 2.652]], "O": [[4.729, 2.049, 4.906], [4.339, 10.093, 4.16], [1.947, 0.477, 6.622], [7.891, 8.806, 6.174], [9.312, 6.726, 5.873], [6.823, 9.179, 1.702], [9.14, 1.513, 5.57], [5.871, 4.196, 9.296], [1.057, 2.645, 7.773], [8.679, 7.579, 8.394], [9.385, 10.538, 3.42], [9.315, 4.237, 1.756], [7.747, 0.992, 0.846], [9.915, 4.485, 4.507], [2.11, 2.662, 4.865], [3.53, 2.764, 6.993], [6.825, 6.422, 6.804], [10.501, 3.708, 9.784], [1.211, 8.658, 7.282], [5.355, 9.43, 6.375], [7.354, 0.552, 7.281], [6.768, 3.548, 1.157], [2.9, 2.284, 2.476], [8.177, 6.3, 2.731], [5.534, 7.76, 4.121], [3.912, 0.506, 0.71], [3.111, 1.131, 8.878], [9.014, 2.445, 8.046], [8.95, 6.611, 0.213], [8.717, 9.318, 10.452], [1.383, 0.431, 3.476], [0.231, 9.603, 5.229], [0.255, 7.983, 9.766], [0.257, 6.025, 1.929], [2.473, 6.512, 3.244], [2.421, 6.906, 8.501], [1.428, 1.083, 0.231], [2.171, 7.102, 0.706], [5.28, 5.743, 0.914], [6.166, 10.098, 9.935], [0.376, 2.765, 2.881], [10.119, 4.655, 7.185]], "Si": [[2.656, 0.251, 10.264], [10.354, 5.46, 5.794], [1.682, 1.985, 3.473], [3.598, 3.159, 5.359], [0.65, 10.071, 6.729], [8.962, 1.075, 7.14], [2.046, 7.363, 6.898], [4.184, 1.92, 1.509], [0.305, 9.864, 3.634], [1.884, 7.875, 9.837], [5.489, 4.273, 0.244], [2.795, 6.119, 4.833], [7.094, 2.14, 1.902], [8.131, 7.299, 6.884], [10.337, 3.462, 8.233], [9.291, 7.866, 9.855], [6.844, 10.054, 6.188], [9.58, 3.528, 3.196], [7.284, 10.007, 0.424], [4.605, 8.665, 5.072], [8.425, 1.004, 4.205], [2.356, 1.736, 7.557], [1.349, 7.217, 2.203], [5.329, 0.793, 4.039], [9.263, 5.878, 1.643]], "Sr": [[4.871, 5.532, 7.581], [4.619, 8.442, 0.897], [1.591, 3.899, 0.742], [9.92, 0.972, 10.101], [5.558, 1.669, 9.009], [7.993, 8.413, 3.643], [5.898, 5.494, 3.263]]}}, "structure_relaxed_by_dft": {"cubic_cell_side_angstrom": 10.631, "positions_angstrom": {"N": [[4.276, 3.105, 0.404], [3.384, 7.569, 5.761], [1.363, 6.089, 5.877], [3.864, 4.787, 5.025], [6.922, 0.26, 4.652], [5.597, 1.509, 2.499], [2.611, 9.336, 9.937], [8.244, 2.399, 3.222], [10.092, 0.004, 7.732], [0.538, 8.568, 2.687]], "O": [[4.743, 2.07, 4.909], [4.354, 10.105, 4.209], [1.974, 0.448, 6.68], [7.961, 8.818, 6.138], [9.353, 6.71, 5.896], [6.786, 9.204, 1.697], [9.164, 1.501, 5.584], [5.872, 4.21, 9.269], [1.053, 2.606, 7.86], [8.627, 7.567, 8.394], [9.394, 10.557, 3.423], [9.305, 4.228, 1.741], [7.73, 0.99, 0.827], [9.94, 4.498, 4.48], [2.094, 2.645, 4.869], [3.509, 2.77, 6.987], [6.837, 6.468, 6.724], [10.463, 3.792, 9.78], [1.189, 8.63, 7.288], [5.415, 9.387, 6.386], [7.377, 0.528, 7.284], [6.778, 3.541, 1.152], [2.934, 2.323, 2.497], [8.178, 6.273, 2.738], [5.511, 7.754, 4.103], [3.847, 0.459, 0.788], [3.149, 1.173, 8.91], [9.017, 2.407, 8.096], [8.86, 6.616, 0.226], [8.678, 9.303, 10.452], [1.404, 0.431, 3.434], [0.249, 9.651, 5.237], [0.207, 7.921, 9.782], [0.232, 6.038, 1.89], [2.44, 6.506, 3.261], [2.428, 6.921, 8.531], [1.436, 1.232, 0.196], [2.178, 7.158, 0.714], [5.256, 5.717, 0.88], [6.137, 10.117, 9.928], [0.387, 2.765, 2.864], [10.111, 4.584, 7.144]], "Si": [[2.631, 0.31, 10.282], [10.373, 5.439, 5.798], [1.688, 1.983, 3.458], [3.579, 3.157, 5.358], [0.663, 10.062, 6.748], [8.984, 1.061, 7.157], [2.051, 7.353, 6.921], [4.192, 1.892, 1.516], [0.32, 9.874, 3.642], [1.827, 7.91, 9.85], [5.505, 4.262, 0.215], [2.79, 6.118, 4.837], [7.101, 2.138, 1.891], [8.157, 7.307, 6.859], [10.329, 3.443, 8.257], [9.237, 7.847, 9.859], [6.886, 10.033, 6.19], [9.599, 3.538, 3.176], [7.254, 10.004, 0.411], [4.624, 8.655, 5.088], [8.442, 1.013, 4.22], [2.365, 1.727, 7.59], [1.327, 7.216, 2.195], [5.348, 0.792, 4.057], [9.242, 5.867, 1.625]], "Sr": [[4.93, 5.597, 7.587], [4.6, 8.499, 0.867], [1.648, 3.822, 0.637], [9.931, 0.926, 10.145], [5.573, 1.7, 8.985], [7.999, 8.413, 3.571], [5.886, 5.486, 3.22]]}}, "run_times": ["a learned potential's quench at 7 K/ps in LAMMPS, 4 melts to a run, 4 runs (395 to 398 atoms): 3,407 to 3,484 s each on 4 vCPUs (AMD EPYC).", "a learned potential's quench of 6 small cells in LAMMPS (84 atoms): 216 s on 4 vCPUs (AMD EPYC).", "r²SCAN relaxation, 6 runs (77 to 84 atoms): 22 to 93 s each on 16 vCPUs (AMD EPYC, Intel Xeon).", "r²SCAN single point, 6 runs (77 to 84 atoms): 6 to 8 s each on 16 vCPUs (AMD EPYC, Intel Xeon).", "HSE06 single point, 6 runs (77 to 84 atoms): 11 to 15 s each on 16 vCPUs (AMD EPYC)."]}